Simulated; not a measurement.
{"series": "Adsorption of ammonia and the methylamines on Si(111), with one H on each top Si atom", "what_changes": "the number of methyl groups", "about": "These values are gathered from the members' own records, and the series may have further members that aren't given here. A pair of members is compared in the methods that have both. The methods disagree on it if two put it in opposite orders, each by more than any stated margin, and it's otherwise too close to tell if one is within that margin. Signs are counted likewise. A percentage is null where the mean size is within the margin. Agreement between methods doesn't show that they're right.", "quantities": [{"quantity": "adsorption energy, in eV", "methods_and_checks": ["Plane-wave PAW DFT, with one adsorbate in a periodic slab's cell. A learned potential proposed the poses, r²SCAN+rVV10 relaxed the best, and the other functionals took its lowest structure, which they relaxed again on metals and left as it was elsewhere, so another form may be lower in them. Each value is for the lowest structure found in which the adsorbate stays whole, counted from the clean slab and the free adsorbate, and is negative for binding. A member that reacted in every start, or in effect in its lowest structure, is missing. Reactions weren't searched for and no barrier was calculated, so a member with no remark on a lower product may be only metastable too. Members can also differ in their cell, as each one's coverage shows, and unlike surfaces in their slab's thickness and in how fully they're ended."], "members": [{"member": "NH3", "note": "0.9 per nm²; no bond to the surface; its class is unchecked against measurements", "r²SCAN+rVV10": -0.13, "rev-vdW-DF2": -0.12, "RPBE-D3": -0.1, "HSE06-D3": -0.13, "ωB97M-V": -0.17}, {"member": "MeNH2", "note": "0.9 per nm²; no bond to the surface; its class is unchecked against measurements", "r²SCAN+rVV10": -0.22, "rev-vdW-DF2": -0.21, "RPBE-D3": -0.19, "HSE06-D3": -0.24, "ωB97M-V": -0.27}, {"member": "HNMe2", "note": "0.9 per nm²; no bond to the surface; its class is unchecked against measurements", "r²SCAN+rVV10": -0.27, "rev-vdW-DF2": -0.27, "RPBE-D3": -0.25, "HSE06-D3": -0.31, "ωB97M-V": -0.33}, {"member": "NMe3", "note": "0.9 per nm²; no bond to the surface; its class is unchecked against measurements", "r²SCAN+rVV10": -0.3, "rev-vdW-DF2": -0.31, "RPBE-D3": -0.29, "HSE06-D3": -0.37, "ωB97M-V": -0.38}], "agreement": {"margin": 0.05, "all methods": {"on_each_member's_sign": {"agree": 4, "disagree": 0}, "on_each_pair's_order": {"agree": 4, "disagree": 0, "too_close_to_tell": 2}}, "rev-vdW-DF2 against r²SCAN+rVV10": {"on_each_member's_sign": {"agree": 4, "disagree": 0}, "on_each_pair's_order": {"agree": 4, "disagree": 0, "too_close_to_tell": 2}, "mean_difference": 0.0025, "mean_absolute_difference_as_percent_of_the_mean_size": 3.3, "mean_absolute_difference_in_changes_between_members_as_percent_of_their_mean_size": 12.5}, "RPBE-D3 against r²SCAN+rVV10": {"on_each_member's_sign": {"agree": 4, "disagree": 0}, "on_each_pair's_order": {"agree": 4, "disagree": 0, "too_close_to_tell": 2}, "mean_difference": 0.0225, "mean_absolute_difference_as_percent_of_the_mean_size": 9.8, "mean_absolute_difference_in_changes_between_members_as_percent_of_their_mean_size": 12.5}, "HSE06-D3 against r²SCAN+rVV10": {"on_each_member's_sign": {"agree": 4, "disagree": 0}, "on_each_pair's_order": {"agree": 4, "disagree": 0, "too_close_to_tell": 2}, "mean_difference": -0.0325, "mean_absolute_difference_as_percent_of_the_mean_size": 14.1, "mean_absolute_difference_in_changes_between_members_as_percent_of_their_mean_size": 41.1}, "ωB97M-V against r²SCAN+rVV10": {"on_each_member's_sign": {"agree": 4, "disagree": 0}, "on_each_pair's_order": {"agree": 4, "disagree": 0, "too_close_to_tell": 2}, "mean_difference": -0.0575, "mean_absolute_difference_as_percent_of_the_mean_size": 25.0, "mean_absolute_difference_in_changes_between_members_as_percent_of_their_mean_size": 23.2}}}]}